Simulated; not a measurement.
{"material": "Fd-3m ZnFe₂O₄(100) on Fm-3m GeTe(100)", "family": "junctions of semiconductors and insulators", "design": {"substrate": "GeTe Fm-3m", "film": "ZnFe2O4", "fit": 1}, "method": "One abrupt interface between two stoichiometric slabs in vacuum, at 0 K, with the film strained to the substrate. Indices are on the axes of each space group's standard setting. Each crystal was relaxed beforehand in r²SCAN+rVV10 in VASP. The learned potential PET-MAD ranked its faces and endings, and with D3 chose the arrangement, and but for magnetic metals and some other magnets set the film's thinning and inner displacements and each slab's far face, which DFT holds as they are. r²SCAN+rVV10 in our DFT code (PAW, 480 eV, dipole correction) relaxed up to 6 Å on each side of the interface, and the same atoms of each slab alone, for up to three pairs of endings. The values are those of the pair with the highest work of separation less the cost of its two cuts, which is the potential's less what the bare slabs gain in DFT. Band edges are those of the unstrained bulk crystals in HSE06, plus any spin–orbit shift from r²SCAN in VASP, lined up by the atoms' potentials in each slab's middle, and followed to the interface along any field there.", "check_against_measurements": {"summary": "The valence offsets were compared with published measurements on 103 pairs, whatever face was measured, and the conduction offsets on 40, many of them derived from measured gaps. They were 0.91 and 0.93 eV off (root mean square). Half of the valence offsets were within 0.38 eV, but 19 missed by over 1 eV, and the worst by 3.9 eV. Sorted afterwards, those with a face that is said to be made neutral by a partly filled plane, or with a warning of a field, did no better than predicting no change, and those with a gap of over 6 eV were about 1.2 eV off. The work and the dipole are unchecked. About a fifth of the library was added after this comparison: most of its magnets, ordered alloys and semimetals, every crystal of over 24 atoms, and those with Pr, Nd or a noble gas.", "properties": {"valence offset": {"bar": "missed, with a mean error in a change of 0.92 eV, against a bar of 0.35 and 1.76 for predicting no change", "least_change_taken_as_resolved": "0.95 eV"}, "conduction offset": {"bar": "missed, with a mean error in a change of 0.70 eV, against a bar of 0.35 and 1.42 for predicting no change", "least_change_taken_as_resolved": "0.95 eV"}}}, "known_limit": "Our DFT code often warns that a k-mesh, which is shifted off Γ, lacks the crystal's symmetry. For 107 bulk crystals with that warning, the HSE06 gaps were within 0.1 eV of VASP's. Its effect on the slabs is untested.", "warnings": ["Spin–orbit coupling may close or invert GeTe's gap, which these edges don't allow for, so they may be out by a few tenths of an eV.", "HSE06 can miss a magnet's gap by over 1 eV. It makes those of iron(III)'s and chromium(III)'s oxides too wide, and those of manganese(II)'s compounds too narrow.", "Nothing tests how far the two crystals would react in time, or whether this interface could be grown. Other faces, endings or oxygen contents can give very different values."], "caution": "Some of these results are doubtful; see the notes after them.", "substrate": {"formula": "GeTe", "space_group": "Fm-3m", "lattice_lengths_A": [5.945, 5.945, 5.945], "face": "(100)", "cells_in_the_ending": 1, "outer_planes_before_relaxing": "GeTe, GeTe at 3.0 Å", "on_the_relaxed_bare_face": "each element's outermost atom lies at a depth of 0.0 Å for Te and 0.2 Å for Ge", "hse06_gap_eV": 0.28, "r2scan_rvv10_gap_without_spin_orbit_coupling_eV": 0.12, "spin_orbit_coupling_included": true, "bare_ionisation_energy_eV": 4.32, "bare_electron_affinity_eV": 4.04}, "film": {"formula": "ZnFe2O4", "space_group": "Fd-3m", "lattice_lengths_A": [8.375, 8.375, 8.446], "face": "(100)", "cells_in_the_ending": 1, "outer_planes_before_relaxing": "FeO₂, Zn at 1.1 Å, Fe₂O₄ at 2.2 Å (the cut goes through a plane of Fe₂O₄, and leaves it partly filled, with FeO₂)", "on_the_relaxed_bare_face": "each element's outermost atom lies at a depth of 0.0 Å for O, 0.4 Å for Fe and 1.5 Å for Zn", "space_group_note": "The group is that without the spins. The cell was relaxed in a magnetic order of lower symmetry.", "note": "The lattice lengths are the unstrained crystal's, and the bare levels the strained film's.", "hse06_gap_eV": 2.89, "r2scan_rvv10_gap_without_spin_orbit_coupling_eV": 0.92, "spin_orbit_coupling_included": false, "bare_ionisation_energy_eV": 7.84, "bare_electron_affinity_eV": 4.96}, "fit": "1 cell of ZnFe₂O₄(100) on 2 of GeTe(100), with [01-1] along [001], in 35.3 Å² and 109 atoms; the film is strained by +0.4% and −0.5% in the plane and +0.1% along its normal", "values": {"valence_offset_eV": -2.07, "conduction_offset_eV": 0.53, "work_of_separation_J_per_m2": 1.47, "shortest_distance_across_A": 1.85, "interface_dipole_eV": 1.45, "alignment": "straddling (type I), with the lower conduction edge in GeTe and the higher valence edge in GeTe"}, "standard_errors": {"valence_offset_eV": 0.2, "conduction_offset_eV": 0.2, "interface_dipole_eV": 0.2}, "definitions": {"valence_offset_eV": "The film's valence edge less the substrate's.", "conduction_offset_eV": "The film's conduction edge less the substrate's.", "work_of_separation_J_per_m2": "The energy to part the interface into two relaxed slabs, with the film still strained.", "shortest_distance_across_A": "The shortest distance between an atom of the substrate and one of the film.", "interface_dipole_eV": "How far joining raises the film's levels against the substrate's, from where a common vacuum level puts them.", "standard_errors": "Rough allowances for tied endings, a field in a slab, charge in r²SCAN's bands or a semimetal's gap on the k-mesh. They aren't statistical, and leave out the method's own error."}, "search": ["the learned potential PET-MAD, with D3's dispersion, relaxed 32 placings of 2 pairs of endings, and has a work of separation of 1.18 J/m² for this one", "GeTe ends, before relaxing and in one cell of its face, in GeTe, GeTe at 3.0 Å", "ZnFe₂O₄ ends, before relaxing and in one cell of its face, in FeO₂, Zn at 1.1 Å, Fe₂O₄ at 2.2 Å (the cut goes through a plane of Fe₂O₄, and leaves it partly filled, with FeO₂)", "the potential has no spin, and was given Ga in place of Fe"], "other_endings": ["in the same DFT with ZnFe₂O₄ ending in another arrangement of the same planes, which ranks 0.11 J/m² behind: valence offset −1.95 eV, conduction offset +0.65 eV, dipole +2.56 eV and work of separation 1.23 J/m², with a bare ionisation energy of 8.83 eV for ZnFe₂O₄ and O–Ge nearest across (its joined cell's furthest atom, of O, moved 1.01 Å; less sure, for a field in a slab, charge in r²SCAN's own bands, states deep in a bare slab's gap and a rearranged bare slab)"], "bonding": "shortest distance across 1.85 Å (O–Ge, the film's atom first); contacts within 1.17 times their covalent radii and 0.7 Å of both atoms' shortest: O–Ge 5.7 per nm² at 1.85–1.86 Å, Fe–Te 2.8 per nm² at 2.67 Å", "magnetism": ["bulk ZnFe₂O₄ is antiferromagnetic, with 4.1 µB on Fe, which came lowest from 2 collinear starts in VASP's r²SCAN before it was relaxed, by 27 meV for each magnetic atom; longer and non-collinear orders weren't tried, and the real crystal's may differ", "in our DFT code's spheres, which differ from VASP's, its magnetic atoms nearest the interface have 3.1 µB on Fe, against 3.4 µB on Fe at the bare face; inside the slab they have 3.8 to 3.9 µB on Fe", "ZnFe₂O₄'s cells are counted as magnetic ones, and its slab's moments needn't cancel", "ZnFe₂O₄'s edges leave out spin–orbit coupling", "with spins started as in the bulk, the joined cell has 1.4 µB, and its parts 0.0"], "moments_of_the_structures_atoms_bohr_magnetons": [-0.0, 0.0, 0.0, 0.0, 0.0, 0.0, 0.0, 0.0, 0.0, 0.0, 0.0, 0.0, 0.0, 0.01, 0.01, 0.02, 0.0, 0.0, 0.0, 0.0, 0.0, 0.0, 0.0, 0.0, 0.0, 0.0, -0.0, 0.0, 0.01, 0.01, 0.0, 0.03, 0.25, 3.31, 0.41, 0.01, -0.04, 0.14, 3.79, -3.63, -0.12, 0.09, 0.0, -0.16, 0.07, 3.83, -3.85, -0.1, 0.12, -0.0, -0.1, 0.1, 3.86, -3.85, -0.1, 0.09, 0.0, -0.11, 0.11, 3.86, -3.86, -0.12, 0.12, 0.0, -0.09, 0.09, 3.86, -3.86, -0.09, 0.09, -0.0, -0.12, 0.12, 3.86, -3.86, -0.12, 0.12, 0.0, -0.09, 0.09, 3.85, -3.86, -0.1, 0.1, -0.0, -0.11, 0.12, 3.85, -3.86, -0.13, 0.12, 0.0, -0.11, 0.1, 3.87, -3.85, -0.08, 0.15, 0.0, -0.12, 0.13, 3.69, -3.78, -0.06, 0.0, -0.0, -0.17, -3.13, -0.08], "structure": {"cell_A": [[4.204, 4.204, 0.0], [-4.204, 4.204, 0.0], [0.0, 0.0, 60.48]], "symbols": "Ge Te Ge Te Ge Te Ge Te Ge Te Ge Te Ge Te Ge Te Ge Te Ge Te Ge Te Ge Te Ge Te Ge Te Ge Te Ge Te O Fe O Zn O O Fe Fe O O Zn O O Fe Fe O O Zn O O Fe Fe O O Zn O O Fe Fe O O Zn O O Fe Fe O O Zn O O Fe Fe O O Zn O O Fe Fe O O Zn O O Fe Fe O O Zn O O Fe Fe O O Zn O O Fe Fe O O Zn O Fe O", "substrate_atoms": 32, "positions_from_the_learned_potential_A": [[2.1, 2.27, 7.31], [0.0, 8.29, 7.14], [-0.0, 0.09, 9.97], [-2.1, 6.2, 10.09], [2.1, 2.1, 13.12], [0.0, 0.0, 13.12], [0.0, 0.0, 16.09], [2.1, 2.1, 16.09], [2.1, 2.1, 19.06], [0.0, 0.0, 19.06], [0.0, 0.0, 22.03], [2.1, 2.1, 22.03], [-2.1, 6.06, 24.85], [-4.17, 4.22, 24.91], [-0.04, 8.07, 28.17], [-1.77, 5.89, 28.68], [-2.1, 2.27, 7.31], [0.0, 4.08, 7.14], [-0.0, 4.3, 9.97], [2.1, 6.2, 10.09], [2.1, 6.31, 13.12], [0.0, 4.2, 13.12], [-0.0, 4.2, 16.09], [2.1, 6.31, 16.09], [2.1, 6.31, 19.06], [-0.0, 4.2, 19.06], [-0.0, 4.2, 22.03], [2.1, 6.31, 22.03], [2.11, 6.1, 25.18], [-0.04, 4.23, 24.98], [-0.01, 3.78, 28.39], [2.13, 6.07, 28.01], [-2.01, 4.18, 53.34], [-2.34, 5.81, 52.87], [1.61, 3.33, 52.97], [-1.47, 3.16, 51.89], [-0.27, 7.86, 51.04], [-2.07, 5.92, 50.95], [1.99, 3.84, 51.17], [-0.14, 6.01, 50.75], [-0.03, 4.02, 50.85], [1.87, 5.86, 50.98], [-3.32, 4.76, 49.91], [0.06, 5.82, 48.88], [1.91, 3.93, 49.05], [2.05, 5.87, 48.9], [-0.05, 3.8, 48.9], [-0.18, 1.81, 48.83], [-2.07, 3.66, 48.82], [-1.17, 7.0, 47.88], [-0.2, 3.75, 46.93], [2.17, 5.94, 46.93], [-2.17, 3.79, 46.85], [-0.07, 1.69, 46.85], [0.07, 8.05, 46.77], [-2.31, 5.85, 46.77], [0.98, 4.84, 45.8], [-0.02, 1.56, 44.83], [-2.22, 3.93, 44.84], [-2.17, 5.9, 44.76], [-0.07, 8.0, 44.76], [-0.12, 6.03, 44.68], [2.08, 3.66, 44.68], [-1.12, 2.74, 43.71], [-0.2, 7.95, 42.74], [-2.04, 5.94, 42.74], [2.03, 3.79, 42.66], [-0.07, 5.9, 42.66], [0.07, 3.84, 42.58], [1.9, 5.85, 42.58], [-3.22, 4.84, 41.61], [-0.02, 5.76, 40.64], [1.99, 3.93, 40.64], [2.03, 5.9, 40.56], [-0.07, 3.79, 40.56], [-0.12, 1.83, 40.48], [-2.12, 3.66, 40.48], [-1.12, 6.95, 39.52], [-0.2, 3.75, 38.55], [2.17, 5.94, 38.55], [-2.17, 3.79, 38.47], [-0.07, 1.69, 38.47], [0.07, 8.05, 38.39], [-2.31, 5.85, 38.39], [0.98, 4.84, 37.42], [-0.02, 1.56, 36.45], [-2.22, 3.93, 36.45], [-2.17, 5.9, 36.37], [-0.07, 8.0, 36.37], [-0.12, 6.03, 36.29], [2.08, 3.66, 36.29], [-1.08, 2.78, 35.38], [-0.19, 7.87, 34.38], [-2.04, 6.0, 34.38], [2.01, 3.79, 34.33], [-0.06, 5.89, 34.35], [0.04, 3.92, 34.17], [1.93, 5.8, 34.29], [-3.12, 4.73, 33.38], [0.09, 5.84, 32.25], [1.95, 4.0, 32.29], [2.1, 5.98, 32.41], [-0.11, 3.88, 32.15], [-0.1, 1.76, 32.27], [-2.02, 3.64, 32.17], [-0.97, 7.13, 31.28], [0.06, 3.38, 30.26], [0.56, 1.58, 30.53], [4.11, 4.15, 30.06]], "relaxed_positions_A": [[2.1, 2.27, 7.31], [0.0, 8.29, 7.14], [-0.0, 0.09, 9.97], [-2.1, 6.2, 10.09], [2.1, 2.1, 13.12], [0.0, 0.0, 13.12], [0.0, 0.0, 16.09], [2.1, 2.1, 16.09], [2.1, 2.1, 19.06], [0.0, 0.0, 19.06], [0.0, 0.0, 22.03], [2.1, 2.1, 22.03], [-2.1, 6.06, 24.86], [-4.17, 4.18, 24.9], [-0.06, 8.06, 28.2], [-1.85, 5.91, 28.52], [-2.1, 2.27, 7.31], [0.0, 4.08, 7.14], [-0.0, 4.3, 9.97], [2.1, 6.2, 10.09], [2.1, 6.31, 13.12], [0.0, 4.2, 13.12], [0.0, 4.2, 16.09], [2.1, 6.31, 16.09], [2.1, 6.31, 19.06], [0.0, 4.2, 19.06], [0.0, 4.2, 22.03], [2.1, 6.31, 22.03], [2.11, 6.08, 25.21], [-0.01, 4.2, 24.95], [-0.01, 3.79, 28.41], [2.16, 6.03, 28.03], [-2.01, 4.19, 53.4], [-2.35, 5.82, 52.93], [1.61, 3.34, 53.02], [-1.48, 3.16, 51.94], [-0.28, 7.87, 51.09], [-2.07, 5.93, 51.0], [1.99, 3.85, 51.23], [-0.14, 6.02, 50.8], [-0.03, 4.03, 50.91], [1.86, 5.87, 51.04], [-3.32, 4.77, 49.97], [0.05, 5.83, 48.93], [1.91, 3.93, 49.11], [2.05, 5.88, 48.96], [-0.06, 3.81, 48.95], [-0.18, 1.81, 48.88], [-2.08, 3.67, 48.88], [-1.18, 7.01, 47.94], [-0.21, 3.75, 46.99], [2.16, 5.95, 46.99], [-2.17, 3.8, 46.91], [-0.07, 1.7, 46.91], [0.06, 8.05, 46.83], [-2.31, 5.86, 46.83], [0.98, 4.85, 45.86], [-0.02, 1.56, 44.89], [-2.22, 3.94, 44.89], [-2.17, 5.9, 44.81], [-0.07, 8.01, 44.81], [-0.12, 6.04, 44.73], [2.08, 3.67, 44.73], [-1.12, 2.75, 43.76], [-0.21, 7.96, 42.8], [-2.04, 5.95, 42.8], [2.03, 3.8, 42.72], [-0.07, 5.9, 42.72], [0.06, 3.85, 42.64], [1.89, 5.86, 42.64], [-3.22, 4.85, 41.67], [-0.02, 5.77, 40.7], [1.98, 3.94, 40.7], [2.03, 5.9, 40.62], [-0.07, 3.8, 40.62], [-0.12, 1.84, 40.54], [-2.13, 3.67, 40.54], [-1.12, 6.96, 39.57], [-0.21, 3.75, 38.6], [2.16, 5.95, 38.6], [-2.17, 3.8, 38.52], [-0.07, 1.7, 38.52], [0.06, 8.05, 38.44], [-2.31, 5.86, 38.44], [0.98, 4.85, 37.48], [-0.02, 1.56, 36.51], [-2.22, 3.94, 36.51], [-2.17, 5.9, 36.43], [-0.07, 8.01, 36.43], [-0.12, 6.04, 36.35], [2.08, 3.67, 36.35], [-1.08, 2.79, 35.4], [-0.18, 7.89, 34.4], [-2.06, 5.98, 34.4], [2.01, 3.77, 34.31], [-0.06, 5.89, 34.35], [0.03, 3.91, 34.2], [1.95, 5.83, 34.31], [-3.15, 4.77, 33.36], [0.08, 5.86, 32.24], [1.97, 3.99, 32.29], [2.12, 6.0, 32.4], [-0.14, 3.91, 32.1], [-0.11, 1.75, 32.26], [-2.03, 3.67, 32.19], [-1.01, 7.12, 31.25], [0.1, 3.44, 30.22], [0.6, 1.58, 30.52], [4.18, 4.06, 30.05]], "largest_force_eV_per_A": 0.36}, "notes_on_the_results": {"warnings": ["ZnFe₂O₄'s bare levels, and so the dipole, are those of its partly filled plane, and may be far from a real surface's. So may the line-up, where the crystals hardly bond.", "In r²SCAN's narrower gaps the two crystals' bands overlap, so charge that passes between them may make the offsets too small.", "Relaxation hadn't settled in the joined cell (0.36 eV/Å)."]}, "run_times": ["structure search with the learned potential PET-MAD and D3 (109 atoms): 431 s on 16 vCPUs (AMD EPYC).", "r²SCAN+rVV10 potentials and edges of a bulk crystal in our DFT code, 2 runs (2 to 14 atoms): 3 to 14 s each on 16 vCPUs (AMD EPYC).", "HSE06 band edges of a bulk crystal in our DFT code, 2 runs (2 to 14 atoms): 5 to 39 s each on 16 vCPUs (AMD EPYC, Intel Xeon).", "r²SCAN+rVV10 relaxation of a slab in our DFT code, 8 runs (32 to 109 atoms): 93 to 3,902 s each on 16 vCPUs (AMD EPYC, Intel Xeon).", "r²SCAN+rVV10 single point of a slab in our DFT code, 5 runs (32 to 109 atoms): 23 to 655 s each on 16 vCPUs (AMD EPYC)."]}